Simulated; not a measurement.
{"formula": "Sr2Bi2O7", "space_group": "Imma", "property": "Seebeck coefficient against doping and temperature", "of": {"carriers": "holes"}, "method": {"name": "Boltzmann equation at a constant relaxation time, on r²SCAN's bands with spin–orbit coupling", "program": "The DFT code and BoltzTraP2 26.3.1", "known_error": "In our tests on 18 doped crystals with gaps under 1 eV in r²SCAN, it missed 76 measured coefficients by 24 μV/K in the median, and nine in ten by under 100."}, "notes": ["BoltzTraP2 interpolated the bands from 138 k-points that symmetry leaves distinct, and misses further points near the edges by about 2 meV.", "Each mass is that of one parabolic band with as many holes and the same conductivity or Seebeck coefficient. Those are of the holes alone, and count the undoped crystal's own among them.", "The values without an axis are for grains of all orientations side by side.", "While one sign of carrier conducts, the coefficient depends on how the relaxation time changes with energy, and not on its length. The second set of values has scattering in proportion to the density of states, which in doped crystals missed measurements by more, nearly always falling short, and sometimes had the wrong sign.", "Doping only moves the Fermi level in the static crystal's bands, which is crude at 10²¹ per cm³. Phonon drag and polarons are left out, and whether the crystal can be so doped or so heated isn't calculated."], "caution": "Some of these results are doubtful; see the notes after them.", "structure": {"cell": {"a": 7.814, "b": 10.811, "c": 7.892}, "sites": [["Sr", "4a", 0, 0, 0], ["Sr", "4c", 0.25, 0.25, 0.25], ["Bi", "4b", 0, 0, 0.5], ["Bi", "4d", 0.25, 0.25, 0.75], ["O", "4e", 0, 0.25, 0.8526], ["O", "8h", 0, 0.0949, 0.2747], ["O", "16j", 0.2115, 0.1185, 0.5599]], "relaxed_in": "r²SCAN", "starting_structure": "a guess, made by putting other elements into another crystal's structure, and relaxing or resizing it with learned potentials"}, "values": {"net_doping_per_cm3": [1e+18, 1e+19, 1e+20, 1e+21], "seebeck_coefficient_microvolt_per_K": {"300 K": [695, 496, 298, 106], "600 K": [734, 560, 362, 168], "900 K": [-312, 450, 400, 206]}, "seebeck_coefficient_with_scattering_by_density_of_states_microvolt_per_K": {"300 K": [670, 471, 275, 80], "600 K": [-52, 513, 329, 130], "900 K": [-467, -486, 281, 167]}, "seebeck_coefficient_by_axis_microvolt_per_K": {"a": {"300 K": [688, 490, 293, 112], "600 K": [656, 576, 380, 192], "900 K": [-476, 132, 428, 244]}, "b": {"300 K": [687, 488, 290, 89], "600 K": [718, 548, 350, 156], "900 K": [-348, 414, 393, 201]}, "c": {"300 K": [700, 501, 304, 114], "600 K": [750, 565, 367, 171], "900 K": [-169, 516, 400, 204]}}, "conductivity_over_relaxation_time_1e18_per_ohm_m_s": {"300 K": [0.011, 0.11, 1.1, 9.7], "600 K": [0.0085, 0.083, 0.82, 7.3], "900 K": [0.06, 0.071, 0.61, 5.6]}, "conductivity_over_relaxation_time_by_axis_1e18_per_ohm_m_s": {"a": {"300 K": [0.0019, 0.019, 0.18, 1.6], "600 K": [0.0016, 0.015, 0.14, 1.3], "900 K": [0.048, 0.02, 0.12, 1.1]}, "b": {"300 K": [0.011, 0.11, 1.1, 9.1], "600 K": [0.0077, 0.075, 0.74, 6.3], "900 K": [0.062, 0.063, 0.53, 4.7]}, "c": {"300 K": [0.02, 0.2, 2.0, 19], "600 K": [0.016, 0.16, 1.6, 14], "900 K": [0.071, 0.13, 1.2, 11]}}, "undoped_seebeck_coefficient_microvolt_per_K": {"600 K": -555, "900 K": -394}, "undoped_seebeck_coefficient_with_scattering_by_density_of_states_microvolt_per_K": {"600 K": -660, "900 K": -430}, "undoped_seebeck_coefficient_by_axis_microvolt_per_K": {"a": {"600 K": -685, "900 K": -469}, "b": {"600 K": -579, "900 K": -412}, "c": {"600 K": -436, "900 K": -317}}, "undoped_conductivity_over_relaxation_time_1e18_per_ohm_m_s": {"600 K": 0.0034, "900 K": 0.086}, "undoped_conductivity_over_relaxation_time_by_axis_1e18_per_ohm_m_s": {"a": {"600 K": 0.0029, "900 K": 0.074}, "b": {"600 K": 0.0036, "900 K": 0.091}, "c": {"600 K": 0.0038, "900 K": 0.094}}, "undoped_carriers_of_each_sign_per_cm3": {"600 K": 3.7e+16, "900 K": 1e+18}, "fermi_level_below_the_valence_band_top_eV": {"300 K": [-0.15, -0.09, -0.03, 0.05], "600 K": [-0.36, -0.24, -0.12, 0.02], "900 K": [-0.55, -0.41, -0.23, -0.04]}, "conductivity_mass_in_electron_masses": {"300 K": [2.5, 2.5, 2.6, 2.9], "600 K": [3.4, 3.4, 3.4, 3.8], "900 K": [4.6, 4.6, 4.6, 5.1]}, "seebeck_mass_in_electron_masses": {"300 K": [4.8, 4.7, 4.7, 3.9], "600 K": [3.9, 3.9, 3.9, 3.6], "900 K": [3.5, 3.5, 3.5, 3.4]}, "highest_power_factor_over_relaxation_time_1e10_W_per_m_K2_s": {"300 K": 14, "600 K": 21, "900 K": 24}, "doping_at_that_power_factor_per_cm3": {"300 K": 4e+20, "600 K": 8e+20, "900 K": 1e+21}, "seebeck_coefficient_at_that_power_factor_microvolt_per_K": {"300 K": 178, "600 K": 184, "900 K": 206}, "gap_of_these_bands_eV": 0.83}, "ground_state": {"method": "r²SCAN", "program": "dft", "energy_above_hull_meV_per_atom": 0, "magnetic_order": "none"}, "notes_on_the_results": {"notes": ["The undoped crystal's own electrons and holes change the coefficient by 10 μV/K or more up to 10¹⁸ per cm³ at 600 K and up to 10¹⁹ at 900 K, and the second set's often at heavier doping and lower temperature too. Those values, of which some even have their sign reversed, hang on the gap, and on giving electrons and holes the same relaxation time. r²SCAN usually makes a gap too narrow. HSE06 gives these bands a gap of 1.71 eV.", "The bands have a gap of 0.83 eV, against a gap of 0.79 eV without spin–orbit coupling.", "Within 0.3 eV of their top, the valence bands have maxima at the zone-boundary point k = (0.5, 0, 0.5) (one valley) and at the zone-boundary point k = (0, 1, 0) (one valley, 0.12 eV lower). Here k is in the reciprocal axes of the conventional cell. Valleys with a barrier of under 15 meV between them count as one.", "The undoped values hang on the gap, and the coefficient above all on the assumption that electrons and holes have the same relaxation time. At 600 K they hold only for a perfect crystal, since a real one's defects can outnumber so few carriers. At 300 K the gap is too wide for the sums to give them.", "The highest power factor is sought among the dopings of 10¹⁷ to 10²¹ per cm³ that give the coefficient the carriers' own sign, and leave the Fermi level within 0.5 eV of the gap. At 900 K it is still rising at one of those limits.", "The remaining notes are on the crystal's structure and ground state.", "At its size, the gap in r²SCAN is typically 20 to 40% too narrow, by our tests, and can be under half the real one."]}, "run_times": {"this_property": ["r²SCAN+SOC single point with band energies, 3 runs (22 atoms, 4×4×4 k-mesh): from 29 s (bands at 27 k-points) to 64 s (bands at 120 k-points) on 16 vCPUs (AMD EPYC), summing to 2.1 min.", "BoltzTraP2, band interpolation and Boltzmann transport (22 atoms, 19 bands, 138 irreducible k-points): 6 s on 4 vCPUs (AMD EPYC).", "BoltzTraP2, band interpolation and search for valleys (22 atoms, 19 bands, 138 irreducible k-points): 3 s on 4 vCPUs (AMD EPYC).", "Together these used 34 vCPU-minutes."]}}